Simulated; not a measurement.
{"reaction": "MoHCp(CO)3 + HCl → MoCpCl(CO)3 + H2", "what": "Protolysis in the gas: the Cl of HCl takes the place of H on Mo, and that leaves with its H.", "abbreviations": {"Cp": "cyclopentadienyl, C5H5"}, "about": "One reaction of two uncharged molecules in the gas. The first is a precursor for atomic layer or chemical vapour deposition, a fragment of one or the product of its earlier exchanges, and the other a co-reactant, etchant, by-product or radical that it may meet. Such reactions run where doses overlap, and are only analogues of those on a surface. The reaction was listed by rule, so the same pair may react faster in another way, and its molecules may never have been made. Each is taken as a monomer, though some, such as BH3 and many of Al's, dimerise. Formulas show which atoms are joined, and no multiple bonds.", "method": {"program": "PySCF 2.15.1, in Gaussian basis sets with density fitting. Elements beyond Kr have scalar-relativistic core potentials, and lighter ones no relativity.", "search": "The learned potential OrbMol-v2 searched each molecule's shapes, conformers and spins. It sought the path from random guesses with the bonds half made, and by drawing the free molecules together, and followed each saddle down on both sides. Isomers of one complex are taken to interconvert freely.", "structures": "The lowest few forms of each molecule and the lowest path's saddles were relaxed in ωB97X-D3(BJ), in def2-TZVP with def2-SVP on C and H. So were that path's intermediates, and the reactants' complex and the deepest one where the potential binds them by over 34 kJ/mol, in one whole spin. That functional also gave the harmonic vibrations (by finite differences), the dipoles, the Mayer bond orders and the Hirshfeld charges, whose free atoms are spherical, spin-restricted Hartree–Fock ones.", "energies": "Single points on those structures in def2-TZVPD, with no counterpoise correction. ωB97M-V is the main method, and each molecule has the spin that is lowest in it. Open shells are unrestricted, and so is a singlet saddle, pair's complex or molecule with a partly filled d shell, where ωB97X-D3(BJ) finds that lower. Those states were tested for stability only in that functional, from which the others start. The d⁰ molecules of Cr, Ru and Os were tested too, unless a doubt says otherwise, but are taken as open shells only where all four functionals prefer that by 8 kJ/mol or more, since exact exchange favours it. Other singlet molecules are restricted and untested. r²SCAN has no exact exchange, and usually puts barriers too low. Spin–orbit coupling is left out, but for the levels of free O, OH and halogen atoms, which are from separate first-order PBE0 runs in our DFT code.", "thermal_terms": "Ideal gases at 1 bar, of rigid rotors with unscaled harmonic vibrations, each in one conformer. The entropy of modes under about 100 cm⁻¹ is damped by Grimme's formula. All the methods share these terms.", "rates": "Transition-state theory from the free reactants over each saddle, with Eckart's tunnelling. That is in series with their meeting, as hard spheres 5 Å across, and with the products' parting, by detailed balance with such a meeting (or for a single product, with its falling apart at kT/h). They're forward rates, in the limit of high pressure, with any complex in a steady state. An error of 10 kJ/mol changes one eightfold at 300 °C. The shared entropies' error can be tenfold too, and isn't in the spread."}, "known_errors": ["Against measurements on small molecules, ωB97M-V missed three of our five marks. Its reaction enthalpies are off by 7 kJ/mol on average (8%) in 27 cases with no transition metal, which passed, and by 20 (24%) in 14 with one, which missed. Its 16 rates of abstraction are off threefold on average, which passed. Its 12 other rates are off twentyfold, and their changes between like cases by 106%, which missed. The worst are its only two of transition metals: Ti(NMe2)4 with NH3 is ten million times too slow, for no known reason, and Fe(CO)4 with H2, which changes spin, 20,000 times too fast. Its 20 activation energies are off by 7 kJ/mol (42%), which missed. In that order CCSD(T), which lacks that Ti case, is off by 6%, 16%, elevenfold, eightfold and 21%. Four more cases have no calculated rate. Nearly all the rates are of silanes and germanes, and none is of Mo, W, Ru, Rh or Ir, nor of an exchange between centres, a silylation, an addition to an oxo or a transfer of O.", "In 47 random cases with a rate, most of them small, a separate search from other random starts gave one over ten times higher in 1 (2%), by 300,000 times, and over ten times lower in 2.", "DFT refines only the potential's lowest saddle for a stage, unless that fails. "], "molecules": {"MoHCp(CO)3": {"spin": "singlet", "reacting_bonds": ["Mo–H 1.70 Å, order 0.72"], "charges_e": ["Mo +0.30"], "dipole_D": 3.69, "symmetry_number": 1}, "HCl": {"spin": "singlet", "reacting_bonds": ["H–Cl 1.28 Å, order 0.99"], "dipole_D": 1.26, "symmetry_number": 1}, "MoCpCl(CO)3": {"spin": "singlet", "reacting_bonds": ["Mo–Cl 2.48 Å, order 0.94"], "charges_e": ["Mo +0.35"], "dipole_D": 5.16, "symmetry_number": 1}, "H2": {"spin": "singlet", "reacting_bonds": ["H–H 0.76 Å, order 1.00"], "dipole_D": 0.0, "symmetry_number": 2}}, "reaction_enthalpy_at_298_K_kJ_mol": {"ωB97M-V": -27.4, "PW6B95-D3(BJ)": -29.7, "PBE0-D3(BJ)": -16.8, "r²SCAN-D4": -24.5, "range": "12.9 kJ/mol, 52% of their mean size", "signs": "agree"}, "of_which_zero_point_kJ_mol": -7.1, "reaction_entropy_at_298_K_J_mol_K": -26.4, "ωB97M-V_reaction_free_energy_at_1_bar_kJ_mol": {"100 °C": -17.5, "200 °C": -15.0, "300 °C": -12.8, "400 °C": -10.6}, "paths": [{"whole_spin": "singlet", "tries": 224, "path": "The lowest found. A lower one may exist.", "stages": [{"saddle_between": "the reactants' complex and the products' complex, by descents in DFT", "imaginary_mode_cm-1": "610i", "enthalpy_over_the_free_reactants_at_298_K_kJ_mol": {"ωB97M-V": 141.9, "PW6B95-D3(BJ)": 133.4, "PBE0-D3(BJ)": 142.4, "r²SCAN-D4": 134.2, "range": "9.0 kJ/mol, 7% of their mean size", "signs": "agree"}, "of_which_zero_point_kJ_mol": 2.1, "entropy_at_298_K_J_mol_K": -130.8, "parting": ["Mo–H 2.16 Å, order 0.17", "H–Cl 1.94 Å, order 0.14"], "forming": ["Mo–Cl 3.03 Å, order 0.42", "H–H 0.81 Å, order 0.68"], "other_bonds_between_the_two": ["Mo–H 2.23 Å, order 0.13"], "charge_on_the_first_reactants_atoms_e": 0.47, "structure_Å": "Mo 0.00 0.00 0.00; C 0.10 -0.65 2.15; H 0.25 -1.70 2.40; C 1.13 0.35 2.06; H 2.20 0.19 2.19; C 0.51 1.61 1.85; H 1.02 2.56 1.74; C -0.88 1.39 1.71; H -1.63 2.17 1.53; C -1.15 0.00 1.93; H -2.13 -0.47 1.99; C 1.58 -1.15 -0.61; O 2.46 -1.81 -0.90; C -1.61 0.51 -1.17; O -2.53 0.78 -1.76; C -0.85 -1.72 -0.31; O -1.36 -2.74 -0.45; H 0.52 0.35 -2.07; Cl 1.56 2.50 -0.71; H 0.86 1.04 -1.78"}]}], "rates": {"°C": [100, 200, 300, 400], "log10_rate_constant_cm3_per_molecule_and_s": {"ωB97M-V": [-33.1, -28.7, -25.9, -23.9], "PW6B95-D3(BJ)": [-31.9, -27.8, -25.1, -23.2], "PBE0-D3(BJ)": [-33.1, -28.8, -25.9, -23.9], "r²SCAN-D4": [-32.0, -27.9, -25.2, -23.3], "range": [1.2, 1.0, 0.8, 0.7]}, "ωB97M-V_log10_chance_per_collision": [-23.6, -19.4, -16.6, -14.6], "ωB97M-V_limited_at_300_°C_by": "a saddle", "ωB97M-V_tunnelling_factor_at_the_highest_saddle": [1.3, 1.2, 1.1, 1.1]}, "run_times": ["search over shapes, conformers and spins, with the learned potential OrbMol-v2, 4 runs (2 to 18 atoms): 10 to 160 s each on 4 vCPUs (AMD EPYC, Intel Xeon).", "ωB97X-D3(BJ) relaxations and vibrations, and single points in four functionals, in PySCF (18 atoms): 3,299 s on 8 vCPUs (AMD EPYC).", "ωB97X-D3(BJ) relaxations and vibrations, and single points in four functionals, in PySCF, 2 runs (2 atoms): 8 s each on 4 vCPUs (AMD EPYC).", "ωB97X-D3(BJ) relaxations and vibrations, and single points in four functionals, in PySCF (18 atoms): 2,202 s on 16 vCPUs (AMD EPYC).", "search for a reaction's path, with the learned potential OrbMol-v2, 2 runs (20 atoms): 654 to 972 s each on 16 vCPUs (AMD EPYC, Intel Xeon).", "ωB97X-D3(BJ) saddle search and vibrations, and single points in four functionals, in PySCF (20 atoms): 4,361 s on 16 vCPUs (AMD EPYC)."]}